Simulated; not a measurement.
{"formula": "CuGa5S8", "space_group": "C2", "property": "infrared spectrum", "method": {"name": "r²SCAN, from the harmonic vibrations at Γ and the Born charges", "program": "dft", "known_error": "In our tests of r²SCAN on 200 measured infrared and Raman lines of 41 crystals, half of the frequencies were within 1.6% and nine in ten within 7%, soft ones worst, but no intensity was compared with a measurement."}, "notes": ["By symmetry, the optical modes are 18A + 21B, seen in both Raman and infrared spectra.", "Only a few kinds of bond are examined in naming a mode's motion, so it may also stretch others.", "The lines are at their harmonic, transverse frequencies. Stability away from Γ wasn't calculated. Intensities are areas, averaged over directions and for a mole of the formula as it's written. A relative one has the largest as 100. Brackets give the direction of the field that is absorbed. Only the main shares of the kinetic energy are given.", "The remaining notes are on the crystal's structure and ground state.", "r²SCAN puts Cu's and Ag's filled d levels too high, so such a compound's gap is typically 0.6 to 1.1 eV too narrow, and can close."], "caution": "Some of these results are doubtful; see the notes after them.", "values": {"infrared_active_lines": 39, "strongest_line_cm-1": 313, "its_intensity_km_per_mol": 688, "total_intensity_km_per_mol": 4123, "highest_polar_longitudinal_frequency_cm-1": 409, "lines": [{"frequency_cm-1": 63, "symmetry": "A (∥ b)", "relative_intensity": 0, "raman_active": true, "kinetic_energy": "Ga 56%, S 29%, Cu 15%"}, {"frequency_cm-1": 71, "symmetry": "B (⊥ b)", "relative_intensity": 0, "raman_active": true, "kinetic_energy": "Ga 41%, Cu 34%, S 25%"}, {"frequency_cm-1": 80, "symmetry": "B (⊥ b)", "relative_intensity": 0, "raman_active": true, "kinetic_energy": "Cu 42%, Ga 36%, S 22%"}, {"frequency_cm-1": 89, "symmetry": "A (∥ b)", "relative_intensity": 0, "raman_active": true, "kinetic_energy": "Ga 52%, S 44%"}, {"frequency_cm-1": 92, "symmetry": "B (⊥ b)", "relative_intensity": 0, "raman_active": true, "kinetic_energy": "Ga 60%, S 30%"}, {"frequency_cm-1": 101, "symmetry": "A (∥ b)", "relative_intensity": 2, "raman_active": true, "kinetic_energy": "Cu 42%, Ga 34%, S 24%"}, {"frequency_cm-1": 108, "symmetry": "B (⊥ b)", "relative_intensity": 3, "raman_active": true, "kinetic_energy": "Ga 52%, S 28%, Cu 20%"}, {"frequency_cm-1": 112, "symmetry": "B (⊥ b)", "relative_intensity": 3, "raman_active": true, "kinetic_energy": "Ga 62%, S 27%"}, {"frequency_cm-1": 119, "symmetry": "A (∥ b)", "relative_intensity": 0, "raman_active": true, "kinetic_energy": "Ga 77%, S 22%"}, {"frequency_cm-1": 123, "symmetry": "A (∥ b)", "relative_intensity": 0, "raman_active": true, "kinetic_energy": "Ga 53%, S 45%"}, {"frequency_cm-1": 128, "symmetry": "B (⊥ b)", "relative_intensity": 1, "raman_active": true, "kinetic_energy": "Ga 61%, S 29%"}, {"frequency_cm-1": 134, "symmetry": "B (⊥ b)", "relative_intensity": 1, "raman_active": true, "kinetic_energy": "Ga 64%, S 30%"}, {"frequency_cm-1": 152, "symmetry": "B (⊥ b)", "relative_intensity": 1, "raman_active": true, "kinetic_energy": "Ga 68%, S 31%"}, {"frequency_cm-1": 169, "symmetry": "A (∥ b)", "relative_intensity": 31, "raman_active": true, "kinetic_energy": "Ga 63%, S 37%"}, {"frequency_cm-1": 179, "symmetry": "B (⊥ b)", "relative_intensity": 3, "raman_active": true, "kinetic_energy": "Ga 62%, S 36%"}, {"frequency_cm-1": 224, "symmetry": "A (∥ b)", "relative_intensity": 14, "raman_active": true, "kinetic_energy": "S 59%, Cu 23%, Ga 18%", "motion": "stretches Cu–S"}, {"frequency_cm-1": 226, "symmetry": "B (⊥ b)", "relative_intensity": 9, "raman_active": true, "kinetic_energy": "S 69%, Cu 22%", "motion": "stretches Cu–S"}, {"frequency_cm-1": 228, "symmetry": "A (∥ b)", "relative_intensity": 0, "raman_active": true, "kinetic_energy": "S 98%"}, {"frequency_cm-1": 228, "symmetry": "B (⊥ b)", "relative_intensity": 8, "raman_active": true, "kinetic_energy": "S 71%, Cu 22%", "motion": "stretches Cu–S"}, {"frequency_cm-1": 253, "symmetry": "A (∥ b)", "relative_intensity": 2, "raman_active": true, "kinetic_energy": "S 71%, Ga 28%"}, {"frequency_cm-1": 264, "symmetry": "B (⊥ b)", "relative_intensity": 22, "raman_active": true, "kinetic_energy": "S 64%, Ga 36%", "motion": "stretches Ga–S"}, {"frequency_cm-1": 267, "symmetry": "B (⊥ b)", "relative_intensity": 8, "raman_active": true, "kinetic_energy": "S 57%, Ga 43%", "motion": "stretches Ga–S"}, {"frequency_cm-1": 281, "symmetry": "A (∥ b)", "relative_intensity": 3, "raman_active": true, "kinetic_energy": "S 59%, Ga 40%"}, {"frequency_cm-1": 300, "symmetry": "B (⊥ b)", "relative_intensity": 91, "raman_active": true, "kinetic_energy": "S 72%, Ga 28%", "motion": "stretches Ga–S"}, {"frequency_cm-1": 312, "symmetry": "A (∥ b)", "relative_intensity": 22, "raman_active": true, "kinetic_energy": "S 86%", "motion": "stretches Ga–S"}, {"frequency_cm-1": 313, "symmetry": "B (⊥ b)", "relative_intensity": 100, "raman_active": true, "kinetic_energy": "S 73%, Ga 27%", "motion": "stretches Ga–S"}, {"frequency_cm-1": 325, "symmetry": "A (∥ b)", "relative_intensity": 68, "raman_active": true, "kinetic_energy": "S 85%, Ga 15%", "motion": "stretches Ga–S"}, {"frequency_cm-1": 328, "symmetry": "B (⊥ b)", "relative_intensity": 13, "raman_active": true, "kinetic_energy": "S 84%, Ga 16%", "motion": "stretches Ga–S"}, {"frequency_cm-1": 331, "symmetry": "B (⊥ b)", "relative_intensity": 15, "raman_active": true, "kinetic_energy": "S 84%, Ga 16%", "motion": "stretches Ga–S"}, {"frequency_cm-1": 334, "symmetry": "A (∥ b)", "relative_intensity": 4, "raman_active": true, "kinetic_energy": "S 91%", "motion": "stretches Ga–S"}, {"frequency_cm-1": 345, "symmetry": "A (∥ b)", "relative_intensity": 0, "raman_active": true, "kinetic_energy": "S 83%, Ga 17%", "motion": "stretches Ga–S"}, {"frequency_cm-1": 352, "symmetry": "B (⊥ b)", "relative_intensity": 36, "raman_active": true, "kinetic_energy": "S 73%, Ga 26%", "motion": "stretches Ga–S"}, {"frequency_cm-1": 362, "symmetry": "A (∥ b)", "relative_intensity": 6, "raman_active": true, "kinetic_energy": "S 84%, Ga 16%", "motion": "stretches Ga–S"}, {"frequency_cm-1": 367, "symmetry": "B (⊥ b)", "relative_intensity": 27, "raman_active": true, "kinetic_energy": "S 67%, Ga 33%", "motion": "stretches Ga–S"}, {"frequency_cm-1": 369, "symmetry": "A (∥ b)", "relative_intensity": 0, "raman_active": true, "kinetic_energy": "S 83%, Ga 17%", "motion": "stretches Ga–S"}, {"frequency_cm-1": 373, "symmetry": "A (∥ b)", "relative_intensity": 1, "raman_active": true, "kinetic_energy": "S 83%, Ga 17%", "motion": "stretches Ga–S"}, {"frequency_cm-1": 381, "symmetry": "B (⊥ b)", "relative_intensity": 9, "raman_active": true, "kinetic_energy": "S 75%, Ga 25%", "motion": "stretches Ga–S"}, {"frequency_cm-1": 386, "symmetry": "B (⊥ b)", "relative_intensity": 42, "raman_active": true, "kinetic_energy": "S 77%, Ga 23%", "motion": "stretches Ga–S"}, {"frequency_cm-1": 387, "symmetry": "A (∥ b)", "relative_intensity": 53, "raman_active": true, "kinetic_energy": "S 80%, Ga 20%", "motion": "stretches Ga–S"}]}, "structure": {"cell": {"a": 7.456, "b": 10.42, "c": 7.452, "beta": 90.22}, "sites": [["Cu", "2a", 0, 0, 0], ["Ga", "2a", 0, 0.5124, 0], ["Ga", "2b", 0, 0.5002, 0.5], ["Ga", "2b", 0, 0.9876, 0.5], ["Ga", "4c", 0.2368, 0.7505, 0.2433], ["S", "4c", 0.0011, 0.3717, 0.2482], ["S", "4c", 0.012, 0.8708, 0.7521], ["S", "4c", 0.2472, 0.1271, 0.4948], ["S", "4c", 0.2471, 0.1297, 0.006]], "relaxed_in": "r²SCAN", "starting_structure": "a guess, made by putting other elements into another crystal's structure, and relaxing or resizing it with learned potentials"}, "ground_state": {"method": "r²SCAN", "program": "dft", "energy_above_hull_meV_per_atom": 0, "magnetic_order": "none"}, "notes_on_the_results": {"notes": ["The second strongest line, at 300 cm⁻¹, is 91% as strong as the strongest, so a small error could make them change places.", "The Born charges, as means over directions and each element's atoms, are 0.58 for Cu, 2.68 for Ga and −1.75 for S. A line's dipole needn't follow from the mean Born charges, since their principal values run from 2.19 to 3.32 for Ga and from −2.51 to −0.90 for S."]}, "run_times": {"this_property": ["r²SCAN DFPT Γ-point phonons, permittivity and Born charges with their ground state (14 atoms, 72 k-points, further k-points of its own for the field's response): 73 s on 16 vCPUs (AMD EPYC)."]}}